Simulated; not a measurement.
{"series": "Selective deposition: each precursor on a layer of Hthd [2,2,6,6-tetramethyl-3,5-heptanedione (enol)] on bare Cu(111)", "what_changes": "the precursor", "about": "These values are gathered from the members' own records, and the series may have further members that aren't given here. A pair of members is compared in the methods that have both. The methods disagree on it if two put it in opposite orders, each by more than any stated margin, and it's otherwise too close to tell if one is within that margin. Signs are counted likewise. A percentage is null where the mean size is within the margin. Agreement between methods doesn't show that they're right.", "quantities": [{"quantity": "the whole precursor's adsorption energy on the full layer, in eV", "methods_and_checks": ["Plane-wave PAW DFT on slabs in the DFT code. Learned potentials proposed the structures, r²SCAN+rVV10 converged them, and any other method is a single point on those. Energies have no zero-point terms. Each member has the fastest of its searched reactions, by transition-state theory at 250 °C and 10 Pa, so the sort can change along the series. A product can fall back until its by-product leaves, or until a further step uses it up, which is assumed to take a second. An H atom that splits off an arriving molecule on a metal is assumed not to return. The layer is one packing in a small periodic cell, on an ideal slab, and a missing molecule repeats in every cell. A real layer has a range of gaps, and boundaries and dirt, and can spread aside to make room. A co-reactant can also change it, as by hydrolysing a silane's remaining ligands. So these numbers don't say whether a real film grows. No barrier in a layer has been checked against a measurement. Forty cases on layers were searched again, from another seed and with twice the effort. In r²SCAN+rVV10, 76 bound states moved by 0.06 eV on average (5% of the binding), and three were lower by 0.2 to 0.9 eV. 126 reactions' tops moved by 0.15 eV (13% of their mean distance from the gas's level): 12 were lower by 0.2 to 1.3 eV, and 14 higher by 0.2 to 1.0. So the fastest rate at 250 °C moved over a hundredfold on 17 of 75 faces. Both searches share their potentials and their rules for sites, and can miss the same path. These are calculated steps on ideal slabs, and no forecast of whether or where a film grows, even where the methods agree. A rule that we built on such steps called 22 of 50 published cases of selective deposition rightly (44%), where always saying “no selectivity” gets 25."], "members": [{"member": "Hf(NMe₂)₄ [tetrakis(dimethylamido)hafnium]", "r²SCAN+rVV10": -1.02, "rev-vdW-DF2": -0.83, "optB88-vdW": -1.29}, {"member": "HfCl₄ [hafnium tetrachloride]", "r²SCAN+rVV10": -0.55, "rev-vdW-DF2": -0.48, "optB88-vdW": -0.75}, {"member": "HfCp(NMe₂)₃ [(cyclopentadienyl)tris(dimethylamido)hafnium]", "r²SCAN+rVV10": -0.97, "rev-vdW-DF2": -0.78, "optB88-vdW": -1.24}, {"member": "RuO₄ [ruthenium tetroxide]", "r²SCAN+rVV10": -4.1, "rev-vdW-DF2": -2.99, "optB88-vdW": -3.22}]}, {"quantity": "the energy of the fastest reaction's top on the full layer, from the reactants, in eV"}, {"quantity": "the whole precursor's adsorption energy on the layer with one molecule missing, in eV", "methods_and_checks": ["Plane-wave PAW DFT on slabs in the DFT code. Learned potentials proposed the structures, r²SCAN+rVV10 converged them, and any other method is a single point on those. Energies have no zero-point terms. Each member has the fastest of its searched reactions, by transition-state theory at 250 °C and 10 Pa, so the sort can change along the series. A product can fall back until its by-product leaves, or until a further step uses it up, which is assumed to take a second. An H atom that splits off an arriving molecule on a metal is assumed not to return. The layer is one packing in a small periodic cell, on an ideal slab, and a missing molecule repeats in every cell. A real layer has a range of gaps, and boundaries and dirt, and can spread aside to make room. A co-reactant can also change it, as by hydrolysing a silane's remaining ligands. So these numbers don't say whether a real film grows. No barrier in a layer has been checked against a measurement. Forty cases on layers were searched again, from another seed and with twice the effort. In r²SCAN+rVV10, 76 bound states moved by 0.06 eV on average (5% of the binding), and three were lower by 0.2 to 0.9 eV. 126 reactions' tops moved by 0.15 eV (13% of their mean distance from the gas's level): 12 were lower by 0.2 to 1.3 eV, and 14 higher by 0.2 to 1.0. So the fastest rate at 250 °C moved over a hundredfold on 17 of 75 faces. Both searches share their potentials and their rules for sites, and can miss the same path. These are calculated steps on ideal slabs, and no forecast of whether or where a film grows, even where the methods agree. A rule that we built on such steps called 22 of 50 published cases of selective deposition rightly (44%), where always saying “no selectivity” gets 25."], "members": [{"member": "Hf(NMe₂)₄ [tetrakis(dimethylamido)hafnium]", "r²SCAN+rVV10": -1.92, "rev-vdW-DF2": -1.44, "optB88-vdW": -1.78}, {"member": "HfCl₄ [hafnium tetrachloride]", "r²SCAN+rVV10": -1.51, "rev-vdW-DF2": -1.04, "optB88-vdW": -1.18}, {"member": "HfCp(NMe₂)₃ [(cyclopentadienyl)tris(dimethylamido)hafnium]", "r²SCAN+rVV10": -1.43, "rev-vdW-DF2": -1.2, "optB88-vdW": -1.58}, {"member": "RuO₄ [ruthenium tetroxide]", "note": "The full layer's own pose binds less well without the missing molecule.", "r²SCAN+rVV10": -3.93, "rev-vdW-DF2": -2.9, "optB88-vdW": -3.07}]}, {"quantity": "the energy of the fastest reaction's top on the layer with one molecule missing, from the reactants, in eV"}]}